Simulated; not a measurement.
{"formula": "Na4LiAt5", "space_group": "R-3m", "property": "relaxed structure and formation energy", "method": {"name": "r²SCAN+rVV10", "program": "our DFT code", "known_error": "On compounds with a large volume per atom in our tests, it missed measured formation enthalpies by 0.06 eV per atom and volumes by 1.7% on average."}, "notes": ["A learned potential took the relaxation's first steps, and DFT finished it. No distortion of lower symmetry was looked for, except any that an order of spins or orbitals brings, so the crystal may be unstable against one.", "The values with spin–orbit coupling rest on a further run, with no atom moved. All the others leave it out. In our tests on six compounds, our DFT code and VASP differed by 0.01 eV per atom on average in the coupling's effect on the formation energy.", "The hull is built from a list of measured and predicted phases of these elements, in the same method. Most of those were relaxed by a learned potential and then loosely by DFT, which in a few left the potential's cell as it was.", "A label such as Na1 counts that element's sites, in the structure's order.", "The formation energy is relative to bcc Na, bcc Li and solid At₂ (a calculated form, as the solid has never been made).", "Our list of phases has no other structure of this formula, so none was compared.", "Nearly all the compounds of At from which the hull is built are copies of like elements' compounds, so a missing competing phase is likelier than usual.", "Spin–orbit coupling, left out unless a result names it, is strong in At. In our r²SCAN tests it raised four astatides' formation energies by 0.2 eV per At atom, lowered KAtF₄'s by as much, and narrowed the astatides' gaps by up to 0.9 eV.", "Astatine has no stable isotope, so this crystal is radioactive.", "The gap in r²SCAN+rVV10 is typically 20 to 30% too narrow, by our tests.", "With spin–orbit coupling a gap in r²SCAN+rVV10 is usually too narrow, so it needn't be nearer the real one than the gap without."], "values": {"formation_energy_eV_per_atom": -1.233, "energy_above_hull_meV_per_atom": 4, "band_gap_eV": 3.22, "gap_is_direct": true, "least_direct_gap_eV": 3.22, "density_g_per_cm3": 5.54, "volume_Å3_per_atom": 34.45, "magnetic_order": "none", "formation_energy_with_spin_orbit_eV_per_atom": -1.118, "band_gap_with_spin_orbit_eV": 2.32, "least_direct_gap_with_spin_orbit_eV": 2.32, "dimensions_of_bonding": 3, "is_polar": false, "nearest_neighbours_Å": {"Li–At": 3.15, "Na–At": 3.28}, "neighbours": {"Na1": "6 At at 3.28 Å [NaAt₆ octahedron]", "Na2": "6 At (3 at 3.28 and 3 at 3.29 Å) [NaAt₆ octahedron]", "Li": "6 At at 3.15 Å [LiAt₆ octahedron, angles 87 to 93°]", "At1": "6 Na at 3.28 Å", "At2": "6 Na at 3.28 Å", "At3": "3 Li at 3.15 Å and 3 Na at 3.29 Å"}, "lowest_mixture_of_other_formulas": [{"formula": "NaAt", "space_group": "Fm-3m", "share_of_atoms": 0.8, "formation_energy_eV_per_atom": -1.26, "structure_is_by_analogy": true}, {"formula": "LiAt", "space_group": "P6_3/mmc", "share_of_atoms": 0.2, "formation_energy_eV_per_atom": -1.147, "structure_is_by_analogy": true}], "energy_above_that_mixture_meV_per_atom": 4}, "structure": {"cell": {"a": 4.591, "c": 56.613}, "sites": [["Na", "6c", 0, 0, 0.2007], ["Na", "6c", 0, 0, 0.3979], ["Li", "3a", 0, 0, 0], ["At", "3b", 0, 0, 0.5], ["At", "6c", 0, 0, 0.0986], ["At", "6c", 0, 0, 0.3032]], "relaxed_in": "r²SCAN+rVV10", "before_relaxation": {"source": "a guess, made by putting other elements into another crystal's structure, with its cell estimated from like compounds, by learned potentials and a fit to DFT's volumes", "space_group": "R-3m", "cell": {"a": 4.621, "c": 56.963}, "sites": [["Na", "6c", 0, 0, 0.2004], ["Na", "6c", 0, 0, 0.3982], ["Li", "3a", 0, 0, 0], ["At", "3b", 0, 0, 0.5], ["At", "6c", 0, 0, 0.0986], ["At", "6c", 0, 0, 0.304]]}}, "notes_on_the_results": {"notes": ["The relaxed crystal is itself among the listed phases, one built by analogy with a form of Na₄LiI₅.", "No moments survive from a start with parallel spins.", "The band gap is direct, at Γ."]}, "run_times": {"relaxation_and_ground_state": ["The learned potential PET-MAD, first guess at the structure, which DFT may not use (10 atoms): 14 s on 4 vCPUs (AMD EPYC).", "Our DFT code, r²SCAN+rVV10 single point, 3 runs (10 atoms): from 22 s (25 k-points) to 65 s (25 k-points, spin-polarised) on 4 vCPUs (Intel Xeon), summing to 2.1 min.", "Our DFT code, r²SCAN+rVV10 relaxation (10 atoms, 25 k-points, 16 steps): 4.0 min on 4 vCPUs (Intel Xeon).", "Our DFT code, r²SCAN+rVV10 single point with band energies, 2 runs (10 atoms, 25 k-points): 24 s (bands at 7 k-points) and 48 s (bands at 35 k-points) on 4 vCPUs (Intel Xeon).", "Our DFT code, r²SCAN+rVV10+SOC single point with band energies, 2 runs (10 atoms, 25 k-points): 55 s (bands at 7 k-points) and 4.4 min (with a search for the band edges over many further k-points) on 16 vCPUs (Intel Xeon).", "Together these used 1.9 vCPU-hours."]}}